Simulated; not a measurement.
{"formula": "LaEu3Si4", "space_group": "Pmm2", "property": "orbital make-up of the electronic states", "method": {"name": "r²SCAN, with Löwdin's projections of the states", "program": "our DFT code", "known_error": "In our tests on 61 crystals, our DFT code and VASP agreed within 0.05 eV on a centre and 1 point on a share nine times in ten, but another choice of orbitals often changes a share by 10 to 60% of itself, and typically moves a centre by 0.1 eV, or by 0.3 for an early metal's d and 0.7 for a metal's p."}, "notes": ["Our DFT code projects the states on free atoms' orbitals, made orthogonal by Löwdin's method, and our own script averages over energy, so counts and shares are approximate.", "A shell's centre is the mean energy of the middle 80% of its filled states, over all its element's atoms, and its marks are the means around their 10% and 90% points. Its count includes its share of the bonds, so a formally empty shell has one too.", "Energies are from the Fermi level, and states are counted down to −12 eV, or −17 for La 5d, Eu 5d and Si 3p. A shell may have gaps between its marks, so its centre is a mean and needn't be a level. Weight in a distant band can pull a mark far out, and the centre too.", "Densities of states are of both spins, and are converged to about 5%, except beside narrow peaks and in dips. Those at the Fermi level are averaged over about 0.1 eV, so beside a steep edge they take in its tail.", "The rest of the states lies in shells that aren't named, such as most elements' outer s, or in no orbital, as between the atoms. Most metals' empty p shells aren't projected on, so their neighbours' counts and shares take in part of that weight.", "The d shells of La and Eu are wide enough to take in part of the neighbours' states, so their weight in the filled states and at the Fermi level can be too high.", "The f shell of La is empty in the free atom, so its count is mixed in from other states, and its weight in the filled states and at the Fermi level depends much on the projection.", "These states are calculated without spin–orbit coupling, which would split Eu 4f.", "The remaining notes are on the crystal's structure and ground state.", "r²SCAN puts Eu's filled 4f levels too high, which narrows the gap of a compound of divalent Eu or closes it, and its volume can be 5% too small.", "r²SCAN can choose the wrong magnetic order in a metal."], "structure": {"cell": {"a": 3.958, "b": 4.577, "c": 11.119}, "sites": [["La", "1a", 0, 0, 0], ["Eu", "1b", 0, 0.5, 0.5002], ["Eu", "1c", 0.5, 0, 0.2871], ["Eu", "1d", 0.5, 0.5, 0.781], ["Si", "1a", 0, 0, 0.7079], ["Si", "1b", 0, 0.5, 0.2076], ["Si", "1c", 0.5, 0, 0.5766], ["Si", "1d", 0.5, 0.5, 0.0771]], "relaxed_in": "r²SCAN", "starting_structure": "a guess, made by putting other elements into another crystal's structure, and relaxing or resizing it with learned potentials"}, "values": {"filled_shells": {"La 5d": {"electrons_per_atom": 2.2, "centre_eV": -2.05, "lower_mark_eV": -6.4, "upper_mark_eV": -0.4}, "La 4f": {"electrons_per_atom": 0.1, "centre_eV": -1.61, "lower_mark_eV": -4.8, "upper_mark_eV": -0.3}, "Eu 5d": {"electrons_per_atom": 1.7, "centre_eV": -2.35, "lower_mark_eV": -7.7, "upper_mark_eV": -0.4}, "Eu 4f": {"electrons_per_atom": 6.8, "centre_eV": -0.4, "lower_mark_eV": -0.6, "upper_mark_eV": -0.2}, "Si 3p": {"electrons_per_atom": 2.8, "centre_eV": -2.61, "lower_mark_eV": -6.1, "upper_mark_eV": -1.0}}, "states_at_the_fermi_level_per_eV_per_atom": 0.59, "mean_states_per_eV_per_atom_in_ranges_from_the_fermi_level": {"−1.5 to 0 eV": 2.17, "−0.3 to 0 eV": 2.08, "0 to 0.3 eV": 0.54, "0 to 1.5 eV": 0.6}, "shares_at_the_fermi_level_percent": {"Eu 4f": 39, "Eu 5d": 32, "Si 3p": 12, "La 5d": 11, "La 4f": 1, "the rest": 5}, "states_at_the_fermi_level_per_eV_per_atom_of_its_element": {"La 5d": 0.5, "La 4f": 0.047, "Eu 5d": 0.5, "Eu 4f": 0.62, "Si 3p": 0.14}}, "ground_state": {"method": "r²SCAN", "program": "our DFT code", "energy_above_hull_meV_per_atom": 0, "magnetic_order": "ferromagnetic"}, "notes_on_the_results": {"notes": ["Within 1.5 eV of the Fermi level the density of states, per eV and atom and averaged over about 0.1 eV, is highest (7.96) at −0.40 eV. It stays above half of that from −0.58 to −0.23 eV. Within 1.5 eV of the Fermi level it is lowest (0.49) at +0.30 eV."]}, "run_times": {"this_property": ["Our DFT code, r²SCAN single point with density of states (8 atoms, 288 k-points, 1,428-point k-mesh for the density of states, spin-polarised): 2.9 min on 16 vCPUs (Intel Xeon)."]}}